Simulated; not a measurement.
{"property": "local vibrational modes of a defect", "host": "monoclinic HfO₂", "formula": "HfO2", "defect": "Sc on a site of Hf paired with Si on a site of Hf", "symbol": "Sc_Hf–Si_Hf", "charge": "-2", "space_group_of_the_host": "P2_1/c", "series": ["Local modes of Si on a site of Hf paired with another defect, in monoclinic HfO₂", "Local modes of Sc_Hf–Si_Hf in monoclinic HfO₂, by charge", "Local modes of Sc_Hf–Si_Hf(-2) across hosts"], "method": "Every value is calculated by DFT, and not measured, in the plane-wave PAW program VASP 6.6.1, and is in the meta-GGA r²SCAN unless it's under another method's name. The cell has 96 sites, on the lattice of r²SCAN in our DFT code, with one mean-value k-point, a cutoff of 500 eV and the PAW files Hf_sv_GW, O_GW_new, Sc_sv_GW and Si. Its charge has a uniform background, and its forces no correction for that. Each run began with a rough one in PBEsol, from neutral atoms, whose mismatch in charge can set off a BRMIX warning there. The form and spin that it starts from were the lowest at this charge in HSE06, in a search of many sites, shapes and spins in our DFT code, on an earlier build, in which this charge is stable for some Fermi levels. That leaves out states whose carrier spreads into the host's bands. Such a search misses a lower form in about 4% of cases. r²SCAN relaxed that start, and moved the light atom (Si#1) by ±0.02 Å along three axes. The other force constants began as the perfect supercell's in r²SCAN, with guessed springs for new bonds. Those that a local mode needs were then calculated, by further moves along it, until at least 95% of it lay along calculated moves. That analysis is by our own code. To compare methods, the screened hybrid HSE06 and the GGAs PBEsol and RPBE were each set to relax the defect in that cell, and to move it there along the highest of those modes, up to three (only the highest of a degenerate set), allowing for a small change in their shape. All keep that one lattice. Each method's own would change its values. There is no dispersion term, spin–orbit coupling, temperature or zero-point expansion of the lattice.", "lab_check": "For modes of heavier atoms, r²SCAN passed a check against 45 measured lines in semiconductors, with none in an oxide. It found no mode for one. Its harmonic values of the rest were 2.0% off on average and 9% at worst, and its changes between defects in one host were 8% off, with the right sign in 269 of the 270 that were over 3%. HSE06 was about 2% off, and PBEsol and RPBE 3 to 4% too low. Over both H and heavier atoms, 45 isotope shifts were 4.6% off. Most of the measured lines were read in abstracts, reviews and tables, and no mode in a gap of the host's bands was among them.", "known_error": "In 95 defects in oxides, nitrides and other crystals with wide gaps, a cell of about twice this size changed local modes by 0.5% on average and 2.6% at most, but for one that relaxed otherwise. A 2×2×2 k-mesh changed those of about 120 defects by 0.2% on average and 3% at most. Harder PAW files at 950 eV changed 115 defects' modes by 0.5% on average and 7% at most. Moving every atom changed three defects' by at most 0.2%. A mode near a band's edge can count as local in one cell and not in another, and one can be missed if it's weakly localised, above all in a gap, or if it lies mostly on a displaced neighbour. Under 1,000 cm⁻¹ HSE06's values, which come from its forces, are now and then rough. ", "definitions": "A local mode here lies outside the perfect crystal's phonon bands (over 1% above their top, or in a gap and 2.5% clear of them), and has at least 30% of its kinetic energy on the light atoms and their neighbours. The defect's other atoms may have modes of their own, which are given apart, and only where they were calculated and lie over 2% above the bands. The point group is that of the atoms within about 3 Å of the defect, to 0.05 Å. Modes that it makes degenerate are given as one, at their mean, since the cell's shape and its k-points can split them, and can lower the point group too. Wavenumbers are harmonic unless they're called anharmonic, and are for each element's commonest isotope. Whether a mode shows in infrared absorption or Raman scattering isn't calculated. A light atom's force constants and own wavenumbers are with every other atom held, along its three principal axes, and aren't lines of a spectrum. Its quartiles are those of the wavenumbers among which its kinetic energy along that axis is shared once all atoms move. Inside the host's bands these are rough, since they rest mostly on the perfect crystal's force constants, and are no sharp lines. A small v is a vacancy.", "structure_in_r²SCAN": {"shape": "One Sc lies on a 7-fold site of Hf, with 7 O at 2.05 to 2.29 Å. One Si lies 0.65 Å from a 7-fold site of Hf, with 3 O at 1.65 to 1.68 Å. Those two atoms are 2.88 Å apart.", "point_group": "C1", "atoms_Å": {"Si#1": "0.000 0.000 0.000", "O#2": "-1.193 1.145 -0.034", "O#3": "-0.598 -1.284 0.892", "O#4": "-0.178 -0.538 -1.581", "Sc#5": "-1.936 0.617 -2.036"}, "largest_force_left_eV/Å": 0.005}, "electrons_in_r²SCAN": {"net_spin_μB": 1, "moments_in_the_atoms'_spheres_μB": {"Si#1": 0.34, "O#2": 0.05}, "least_gap_within_one_spin_at_the_k_point_eV": 2.16, "energies_of_other_net_spins_above_it_unrelaxed_eV": {"3 μB": 4.81}}, "top_of_the_host's_phonon_bands_in_r²SCAN": "820 cm⁻¹, from the force constants of a perfect cell of 144 sites. Those lack the long-range field of the longest longitudinal optical waves, which may lie higher, or in a gap. Without that field a gap among the optical bands can also close, and a mode in it then isn't listed.", "local_modes": [{"r²SCAN_wavenumber_cm⁻¹": 902, "degeneracy": 1, "lies": "10% above the host's phonon bands", "motion": "It mainly stretches O#2–Si#1.", "shares_of_its_kinetic_energy": {"O#2": 0.71, "Si#1": 0.17, "O#4": 0.04}, "moves_for_a_longest_of_1": {"Si#1": "0.26 -0.24 0.06", "O#2": "-0.67 0.73 0.10", "O#3": "-0.03 -0.07 0.05", "O#4": "0.04 -0.12 -0.21"}, "changes_of_bonds_with_those_moves": {"Si#1–O#2": 1.35, "Si#1–O#4": 0.23}, "isotopes_in_r²SCAN": [{"change": "³⁰Si in place of ²⁸Si at Si#1", "wavenumber_cm⁻¹": 897, "shift_cm⁻¹": -4.8}, {"change": "¹⁸O in place of ¹⁶O at O#2", "wavenumber_cm⁻¹": 867, "shift_cm⁻¹": -35.6}], "by_method_cm⁻¹": {"r²SCAN": 902, "HSE06": 907, "PBEsol": 857, "RPBE": 870}, "methods'_range_as_%_of_their_mean": 5.6}, {"r²SCAN_wavenumber_cm⁻¹": 839, "degeneracy": 1, "lies": "2% above the host's phonon bands, but so near them that the longest longitudinal optical waves, which the cell lacks, may reach it", "motion": "It mainly stretches O#3–Si#1.", "shares_of_its_kinetic_energy": {"O#3": 0.61, "Si#1": 0.19, "O#4": 0.02}, "moves_for_a_longest_of_1": {"Si#1": "0.11 0.35 -0.19", "O#3": "-0.38 -0.75 0.54", "O#4": "0.03 -0.10 -0.15"}, "changes_of_bonds_with_those_moves": {"Si#1–O#2": -0.12, "Si#1–O#3": 1.41, "Si#1–O#4": 0.11}, "isotopes_in_r²SCAN": [{"change": "³⁰Si in place of ²⁸Si at Si#1", "wavenumber_cm⁻¹": 834, "shift_cm⁻¹": -5.2}, {"change": "¹⁸O in place of ¹⁶O at O#3", "no_value": "It then mixes with other modes, or no longer counts as local."}], "by_method_cm⁻¹": {"r²SCAN": 839, "HSE06": 849, "PBEsol": 793, "RPBE": 795}, "methods'_range_as_%_of_their_mean": 6.8}], "light_atoms_in_r²SCAN": [{"atom": "Si#1", "neighbours_Å": {"O#2": 1.654, "O#3": 1.674, "O#4": 1.68}, "principal_axes": [{"axis": "0.37 -0.78 0.50", "force_constant_eV/Å²": 33.9, "own_wavenumber_cm⁻¹": 574, "quartiles_cm⁻¹": [350, 430, 760]}, {"axis": "-0.30 0.41 0.86", "force_constant_eV/Å²": 28.4, "own_wavenumber_cm⁻¹": 525, "quartiles_cm⁻¹": [290, 380, 750]}, {"axis": "0.88 0.47 0.09", "force_constant_eV/Å²": 20.2, "own_wavenumber_cm⁻¹": 443, "quartiles_cm⁻¹": [240, 350, 490]}]}], "bonds_by_method_Å": {"mean from Si#1 to O#2, O#3 and O#4": {"r²SCAN": 1.669, "HSE06": 1.665, "PBEsol": 1.69, "RPBE": 1.692}}, "host_crystal": {"primitive_cell_Å": ["5.1136 0.0000 -0.0068", "0.0000 5.1816 0.0000", "-0.8647 0.0000 5.2237"], "supercell_matrices": {"96 sites": [[0, 0, -2], [2, 0, 1], [-1, -2, 0]]}}, "run_times": ["r²SCAN relaxation, force constants and local modes, in VASP, in the small cell (96 atoms): 4,615 s on 32 vCPUs (AMD EPYC).", "HSE06 relaxation and displacements, in VASP, in the small cell (96 atoms): 13,818 s on 32 vCPUs (Intel Xeon).", "PBEsol relaxation and displacements, in VASP, in the small cell (96 atoms): 1,593 s on 32 vCPUs (AMD EPYC).", "RPBE relaxation and displacements, in VASP, in the small cell (96 atoms): 1,622 s on 32 vCPUs (Intel Xeon).", "r²SCAN single point at another spin, in VASP, in the small cell (96 atoms): 176 s on 32 vCPUs (Intel Xeon)."]}